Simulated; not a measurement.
{"formula": "Zr2GaGe3", "space_group": "Amm2", "property": "plasma frequency and Fermi velocity", "method": {"name": "r²SCAN", "program": "The DFT code and BoltzTraP2 26.3.1", "known_error": "In our tests on 28 metals, its plasma frequencies missed the measured ones by 13% in the median and were mostly too high, most of all in the magnets Fe and FeSn, at 1.7 and 2.6 times the measured."}, "notes": ["BoltzTraP2 interpolated the bands from 290 irreducible k-points. The sums over the Fermi surface are at 300 K, without spin–orbit coupling. The plasma frequency is Drude's, unscreened. All electrons are taken to have one mean free path λ, which isn't calculated. Correlations that make electrons heavier are left out."], "values": {"plasma_frequency_eV": 3.86, "rms_fermi_velocity_1e5_m_per_s": 6.38, "resistivity_times_mean_free_path_1e-16_ohm_m2": 22.4, "lowest_plasma_frequency_eV": 2.9, "highest_plasma_frequency_eV": 4.96, "resistivity_times_mean_free_path_along_best_axis_1e-16_ohm_m2": 14.7, "resistivity_times_mean_free_path_along_worst_axis_1e-16_ohm_m2": 33.5}, "structure": {"cell": {"a": 3.78, "b": 3.82, "c": 15.059}, "sites": [["Zr", "2a", 0, 0, 0], ["Zr", "2b", 0.5, 0, 0.2042], ["Ga", "2a", 0, 0, 0.3519], ["Ge", "2a", 0, 0, 0.6625], ["Ge", "2b", 0.5, 0, 0.5407], ["Ge", "2b", 0.5, 0, 0.8523]], "relaxed_in": "r²SCAN", "starting_structure": "a guess, made by putting other elements into another crystal's structure, and relaxing or resizing it with learned potentials"}, "ground_state": {"method": "r²SCAN", "program": "dft", "energy_above_hull_meV_per_atom": 0, "magnetic_order": "none"}, "notes_on_the_results": {"notes": ["The plasma frequency is 4.96 eV along b, 3.42 along a and 2.90 along c, with a root mean square of 3.86. On their own k-mesh, these sums have 0.25 states per eV and atom at the Fermi level.", "The resistivity times λ is 14.7 × 10⁻¹⁶ Ω m² along b, 27.8 along a and 33.5 along c, with a harmonic mean of 22.4."]}, "run_times": {"this_property": ["r²SCAN single point with band energies (6 atoms, 448 k-points, bands at 128 k-points): 23 s on 4 vCPUs (AMD EPYC).", "r²SCAN single point with band energies, 2 runs (6 atoms, 448 k-points): 9 s (bands at 320 k-points) and 12 s (bands at 290 k-points) on 16 vCPUs (AMD EPYC).", "BoltzTraP2, band interpolation and Boltzmann transport, 2 runs (6 atoms, 3 bands): 5 s (290 irreducible k-points) and 6 s (128 irreducible k-points) on 4 vCPUs (AMD EPYC).", "Together these used 7.9 vCPU-minutes."]}}